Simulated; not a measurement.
{"series": "Reactions with SiH4 in the gas: silylation, by its H–SiH3, at a precursor's dmap", "what_changes": "the precursor, which may be a fragment of one or the product of its earlier exchanges, and may never have been made", "about": "These values are gathered from the members' own records, and the series may have further members that aren't given here. A pair of members is compared in the methods that have both. The methods disagree on it if two put it in opposite orders, each by more than any stated margin, and it's otherwise too close to tell if one is within that margin. Signs are counted likewise. A percentage is null where the mean size is within the margin. Agreement between methods doesn't show that they're right.", "quantities": [{"quantity": "the reaction's enthalpy at 298 K, in kJ/mol", "methods_and_checks": ["Single points in def2-TZVPD in PySCF, on ωB97X-D3(BJ) structures (or in a few cases ωB97X-V's) that the learned potential OrbMol-v2 proposed, with harmonic thermal terms. Each is one reaction of free molecules in the gas, which was listed by rule, and the pair may react faster in another way. Against measurements on small molecules, ωB97M-V missed three of our five marks. Its reaction enthalpies are off by 7 kJ/mol on average (8%) in 27 cases with no transition metal, which passed, and by 20 (24%) in 14 with one, which missed. Its 16 rates of abstraction are off threefold on average, which passed. Its 12 other rates are off twentyfold, and their changes between like cases by 106%, which missed. The worst are its only two of transition metals: Ti(NMe2)4 with NH3 is ten million times too slow, for no known reason, and Fe(CO)4 with H2, which changes spin, 20,000 times too fast. Its 20 activation energies are off by 7 kJ/mol (42%), which missed. In that order CCSD(T), which lacks that Ti case, is off by 6%, 16%, elevenfold, eightfold and 21%. Four more cases have no calculated rate. Nearly all the rates are of silanes and germanes, and none is of Mo, W, Ru, Rh or Ir, nor of an exchange between centres, a silylation, an addition to an oxo or a transfer of O."], "members": [{"member": "Cu(dmap)2 + SiH4 → Cu(SiH3)(dmap) + Hdmap (dmap is 1-dimethylamino-2-propoxide, C5H12NO)", "ωB97M-V": 113.7, "PW6B95-D3(BJ)": 107.4, "PBE0-D3(BJ)": 97.7, "r²SCAN-D4": 109.5}, {"member": "Ni(dmap)2 + SiH4 → Ni(SiH3)(dmap) + Hdmap (dmap is 1-dimethylamino-2-propoxide, C5H12NO) (Ni(SiH3)(dmap) as a triplet)", "note": "Its own record has doubts.", "ωB97M-V": 144.0, "PW6B95-D3(BJ)": 138.5, "PBE0-D3(BJ)": 119.8, "r²SCAN-D4": 149.6}], "agreement": {"margin": 4.0, "all methods": {"on_each_member's_sign": {"agree": 2, "disagree": 0}, "on_each_pair's_order": {"agree": 1, "disagree": 0}}, "PW6B95-D3(BJ) against ωB97M-V": {"on_each_member's_sign": {"agree": 2, "disagree": 0}, "on_each_pair's_order": {"agree": 1, "disagree": 0}, "mean_difference": -5.9, "mean_absolute_difference_as_percent_of_the_mean_size": 4.6, "mean_absolute_difference_in_changes_between_members_as_percent_of_their_mean_size": 2.6}, "PBE0-D3(BJ) against ωB97M-V": {"on_each_member's_sign": {"agree": 2, "disagree": 0}, "on_each_pair's_order": {"agree": 1, "disagree": 0}, "mean_difference": -20.1, "mean_absolute_difference_as_percent_of_the_mean_size": 15.6, "mean_absolute_difference_in_changes_between_members_as_percent_of_their_mean_size": 27.1}, "r²SCAN-D4 against ωB97M-V": {"on_each_member's_sign": {"agree": 2, "disagree": 0}, "on_each_pair's_order": {"agree": 1, "disagree": 0}, "mean_difference": 0.7, "mean_absolute_difference_as_percent_of_the_mean_size": 3.8, "mean_absolute_difference_in_changes_between_members_as_percent_of_their_mean_size": 32.3}}}, {"quantity": "the enthalpy of the fastest path's highest saddle over the free reactants at 298 K, in kJ/mol", "methods_and_checks": ["Single points in def2-TZVPD in PySCF, on ωB97X-D3(BJ) structures (or in a few cases ωB97X-V's) that the learned potential OrbMol-v2 proposed, with harmonic thermal terms. Each is one reaction of free molecules in the gas, which was listed by rule, and the pair may react faster in another way. Against measurements on small molecules, ωB97M-V missed three of our five marks. Its reaction enthalpies are off by 7 kJ/mol on average (8%) in 27 cases with no transition metal, which passed, and by 20 (24%) in 14 with one, which missed. Its 16 rates of abstraction are off threefold on average, which passed. Its 12 other rates are off twentyfold, and their changes between like cases by 106%, which missed. The worst are its only two of transition metals: Ti(NMe2)4 with NH3 is ten million times too slow, for no known reason, and Fe(CO)4 with H2, which changes spin, 20,000 times too fast. Its 20 activation energies are off by 7 kJ/mol (42%), which missed. In that order CCSD(T), which lacks that Ti case, is off by 6%, 16%, elevenfold, eightfold and 21%. Four more cases have no calculated rate. Nearly all the rates are of silanes and germanes, and none is of Mo, W, Ru, Rh or Ir, nor of an exchange between centres, a silylation, an addition to an oxo or a transfer of O."], "members": [{"member": "Cu(dmap)2 + SiH4 → Cu(SiH3)(dmap) + Hdmap (dmap is 1-dimethylamino-2-propoxide, C5H12NO)", "ωB97M-V": 92.3, "PW6B95-D3(BJ)": 86.3, "PBE0-D3(BJ)": 74.0, "r²SCAN-D4": 82.1}, {"member": "Ni(dmap)2 + SiH4 → Ni(SiH3)(dmap) + Hdmap (dmap is 1-dimethylamino-2-propoxide, C5H12NO) (Ni(SiH3)(dmap) as a triplet)", "note": "Its own record has doubts.", "ωB97M-V": 89.0, "PW6B95-D3(BJ)": 83.6, "PBE0-D3(BJ)": 66.1, "r²SCAN-D4": 76.3}], "agreement": {"margin": 4.0, "all methods": {"on_each_member's_sign": {"agree": 2, "disagree": 0}, "on_each_pair's_order": {"agree": 0, "disagree": 0, "too_close_to_tell": 1}}, "PW6B95-D3(BJ) against ωB97M-V": {"on_each_member's_sign": {"agree": 2, "disagree": 0}, "on_each_pair's_order": {"agree": 0, "disagree": 0, "too_close_to_tell": 1}, "mean_difference": -5.7, "mean_absolute_difference_as_percent_of_the_mean_size": 6.3, "mean_absolute_difference_in_changes_between_members_as_percent_of_their_mean_size": null}, "PBE0-D3(BJ) against ωB97M-V": {"on_each_member's_sign": {"agree": 2, "disagree": 0}, "on_each_pair's_order": {"agree": 0, "disagree": 0, "too_close_to_tell": 1}, "mean_difference": -20.6, "mean_absolute_difference_as_percent_of_the_mean_size": 22.7, "mean_absolute_difference_in_changes_between_members_as_percent_of_their_mean_size": null}, "r²SCAN-D4 against ωB97M-V": {"on_each_member's_sign": {"agree": 2, "disagree": 0}, "on_each_pair's_order": {"agree": 0, "disagree": 0, "too_close_to_tell": 1}, "mean_difference": -11.5, "mean_absolute_difference_as_percent_of_the_mean_size": 12.6, "mean_absolute_difference_in_changes_between_members_as_percent_of_their_mean_size": null}}}]}